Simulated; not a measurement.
{"material": "P-4m2 AlInAs₂(100) [zincblende (110)] on Fm-3m Rb₂SnCl₆(110)", "family": "junctions of semiconductors and insulators", "design": {"substrate": "Rb2SnCl6", "film": "AlInAs2", "fit": 1}, "method": "One abrupt interface between two stoichiometric slabs in vacuum, at 0 K, with the film strained to the substrate. Indices are on the axes of each space group's standard setting. Each crystal was relaxed beforehand in r²SCAN+rVV10 in VASP. The learned potential PET-MAD ranked its faces and endings, and with D3 chose the arrangement, and but for magnetic metals and some other magnets set the film's thinning and inner displacements and each slab's far face, which DFT holds as they are. r²SCAN+rVV10 in our DFT code (PAW, 480 eV, dipole correction) relaxed up to 6 Å on each side of the interface, and the same atoms of each slab alone, for up to three pairs of endings. The values are those of the pair with the highest work of separation less the cost of its two cuts, which is the potential's less what the bare slabs gain in DFT. Band edges are those of the unstrained bulk crystals in HSE06, plus any spin–orbit shift from r²SCAN in VASP, lined up by the atoms' potentials in each slab's middle, and followed to the interface along any field there.", "check_against_measurements": {"summary": "The valence offsets were compared with published measurements on 103 pairs, whatever face was measured, and the conduction offsets on 40, many of them derived from measured gaps. They were 0.91 and 0.93 eV off (root mean square). Half of the valence offsets were within 0.38 eV, but 19 missed by over 1 eV, and the worst by 3.9 eV. Sorted afterwards, those with a face that is said to be made neutral by a partly filled plane, or with a warning of a field, did no better than predicting no change, and those with a gap of over 6 eV were about 1.2 eV off. The work and the dipole are unchecked. About a fifth of the library was added after this comparison: most of its magnets, ordered alloys and semimetals, every crystal of over 24 atoms, and those with Pr, Nd or a noble gas.", "properties": {"valence offset": {"bar": "missed, with a mean error in a change of 0.92 eV, against a bar of 0.35 and 1.76 for predicting no change", "least_change_taken_as_resolved": "0.95 eV"}, "conduction offset": {"bar": "missed, with a mean error in a change of 0.70 eV, against a bar of 0.35 and 1.42 for predicting no change", "least_change_taken_as_resolved": "0.95 eV"}}}, "known_limit": "Our DFT code often warns that a k-mesh, which is shifted off Γ, lacks the crystal's symmetry. For 107 bulk crystals with that warning, the HSE06 gaps were within 0.1 eV of VASP's. Its effect on the slabs is untested.", "warnings": ["Under this face, AlInAs₂'s ordered cell has planes with unlike shares of In and Al, where a random alloy's are alike. So its bare levels and the values belong to this ordering and ending, and needn't be the alloy's.", "AlInAs₂ is a small ordered cell, which stands for a crystal whose mixed atoms are usually disordered. Its gap and band edges may differ from a random one's by a few tenths of an eV.", "Nothing tests how far the two crystals would react in time, or whether this interface could be grown. Other faces, endings or oxygen contents can give very different values."], "caution": "Some of these results are doubtful; see the notes after them.", "substrate": {"formula": "Rb2SnCl6", "space_group": "Fm-3m", "lattice_lengths_A": [10.023, 10.023, 10.023], "face": "(110)", "cells_in_the_ending": 1, "outer_planes_before_relaxing": "Cl₂, Rb₂SnCl₂ at 1.7 Å (the cut goes through a plane of Cl₄, and leaves it partly filled, with Cl₂)", "on_the_relaxed_bare_face": "each element's outermost atom lies at a depth of 0.0 Å for Cl, 1.6 Å for Sn and 1.8 Å for Rb", "hse06_gap_eV": 3.78, "r2scan_rvv10_gap_without_spin_orbit_coupling_eV": 2.93, "spin_orbit_coupling_included": true, "bare_ionisation_energy_eV": 8.23, "bare_electron_affinity_eV": 4.45}, "film": {"formula": "AlInAs2", "space_group": "P-4m2", "lattice_lengths_A": [4.14, 4.14, 5.898], "face": "(100)", "cells_in_the_ending": 1, "outer_planes_before_relaxing": "AlAs, InAs at 2.1 Å", "on_the_relaxed_bare_face": "each element's outermost atom lies at a depth of 0.0 Å for As, 0.8 Å for Al and 2.3 Å for In", "note": "The lattice lengths are the unstrained crystal's, and the bare levels the strained film's.", "hse06_gap_eV": 1.4, "r2scan_rvv10_gap_without_spin_orbit_coupling_eV": 1.22, "spin_orbit_coupling_included": true, "bare_ionisation_energy_eV": 5.39, "bare_electron_affinity_eV": 3.99}, "fit": "3 cells of AlInAs₂(100) on 1 of Rb₂SnCl₆(110), with [011] along [1-10], in 71.0 Å² and 126 atoms; the film is strained by −1.2% and −1.9% in the plane and +1.2% along its normal", "values": {"valence_offset_eV": 3.79, "conduction_offset_eV": 1.42, "work_of_separation_J_per_m2": 0.73, "shortest_distance_across_A": 2.19, "interface_dipole_eV": 0.95, "alignment": "a broken gap (type III), with the lower conduction edge in Rb₂SnCl₆ and the higher valence edge in AlInAs₂"}, "standard_errors": {"valence_offset_eV": 0.2, "conduction_offset_eV": 0.2, "interface_dipole_eV": 0.2}, "definitions": {"valence_offset_eV": "The film's valence edge less the substrate's.", "conduction_offset_eV": "The film's conduction edge less the substrate's.", "work_of_separation_J_per_m2": "The energy to part the interface into two relaxed slabs, with the film still strained.", "shortest_distance_across_A": "The shortest distance between an atom of the substrate and one of the film.", "interface_dipole_eV": "How far joining raises the film's levels against the substrate's, from where a common vacuum level puts them.", "standard_errors": "Rough allowances for tied endings, a field in a slab, charge in r²SCAN's bands or a semimetal's gap on the k-mesh. They aren't statistical, and leave out the method's own error."}, "search": ["the learned potential PET-MAD, with D3's dispersion, relaxed 32 placings of 2 pairs of endings, and has a work of separation of 0.80 J/m² for this one", "Rb₂SnCl₆ ends, before relaxing and in one cell of its face, in Cl₂, Rb₂SnCl₂ at 1.7 Å (the cut goes through a plane of Cl₄, and leaves it partly filled, with Cl₂)", "AlInAs₂ ends, before relaxing and in one cell of its face, in AlAs, InAs at 2.1 Å", "AlInAs₂'s indices are on its ordered cell's axes, and its (100) is the (110) face of its parent zincblende"], "other_endings": ["in the same DFT with AlInAs₂ ending in InAs, AlAs at 2.1 Å, which ranks 0.60 J/m² behind: valence offset +3.09 eV, conduction offset +0.71 eV, dipole +0.12 eV and work of separation 0.13 J/m², with a bare ionisation energy of 5.26 eV for AlInAs₂ and As–Cl nearest across (its joined cell's furthest atom, of In, moved 0.62 Å)"], "bonding": "shortest distance across 2.19 Å (Al–Cl, the film's atom first); contacts within 1.17 times their covalent radii and 0.7 Å of both atoms' shortest: Al–Cl 4.2 per nm² at 2.19–2.34 Å, As–Sn 1.4 per nm² at 2.70 Å, As–Rb 1.4 per nm² at 3.22 Å", "structure": {"cell_A": [[7.087, 0.0, 0.0], [0.0, 10.023, 0.0], [0.0, 0.0, 60.48]], "symbols": "Cl Cl Rb Rb Sn Cl Cl Cl Cl Cl Cl Rb Rb Sn Cl Cl Cl Cl Cl Cl Rb Rb Sn Cl Cl Cl Cl Cl Cl Rb Rb Sn Cl Cl Cl Cl Cl Cl Rb Rb Sn Cl Cl Cl Cl Cl Cl Rb Rb Sn Cl Cl Cl Cl In As Al As In As Al As In As Al As In As Al As In As Al As In As Al As In As Al As In As Al As In As Al As In As Al As In As Al As In As Al As In As Al As In As Al As In As Al As In As Al As In As Al As In As Al As", "substrate_atoms": 54, "positions_from_the_learned_potential_A": [[1.76, 5.02, 7.24], [5.32, 5.01, 7.25], [0.0, 7.34, 9.09], [7.09, 2.68, 9.09], [3.54, 5.01, 8.87], [3.54, 2.56, 8.95], [3.55, 7.46, 8.95], [5.23, 5.01, 10.68], [1.85, 5.01, 10.68], [5.38, 0.0, 10.73], [1.71, 10.02, 10.73], [3.54, 2.52, 12.48], [3.54, 7.5, 12.48], [0.0, 0.0, 12.49], [7.08, 7.58, 12.5], [0.0, 2.45, 12.5], [1.73, 10.02, 14.21], [5.36, 10.02, 14.21], [1.82, 5.01, 14.3], [5.27, 5.01, 14.3], [0.0, 7.52, 16.03], [0.0, 2.51, 16.03], [3.54, 5.01, 16.03], [3.54, 2.57, 16.03], [3.54, 7.45, 16.03], [5.27, 5.01, 17.76], [1.82, 5.01, 17.76], [5.36, 10.02, 17.84], [1.73, 10.02, 17.84], [3.54, 2.51, 19.57], [3.54, 7.52, 19.57], [0.0, 0.0, 19.57], [0.0, 7.58, 19.57], [0.0, 2.44, 19.57], [1.73, 0.0, 21.3], [5.36, 0.0, 21.3], [1.82, 5.01, 21.39], [5.27, 5.01, 21.39], [7.07, 7.5, 23.01], [0.04, 2.48, 23.13], [3.54, 5.02, 23.09], [3.55, 2.57, 23.22], [3.53, 7.5, 23.08], [5.32, 5.11, 24.82], [1.78, 5.07, 24.83], [5.61, 0.72, 25.79], [1.91, 0.55, 26.27], [3.65, 3.2, 26.76], [3.48, 7.54, 26.36], [7.05, 9.92, 27.61], [6.93, 7.75, 26.47], [6.59, 2.53, 28.48], [4.48, 9.29, 28.71], [1.88, 5.7, 28.48], [1.55, 3.58, 52.57], [6.32, 2.71, 53.24], [5.46, 3.32, 51.02], [3.18, 2.43, 50.94], [1.9, 3.33, 48.83], [6.49, 2.59, 48.87], [5.46, 3.32, 46.76], [3.18, 2.42, 46.76], [1.92, 3.32, 44.67], [6.52, 2.58, 44.67], [5.46, 3.32, 42.57], [3.18, 2.42, 42.57], [1.92, 3.32, 40.48], [6.52, 2.58, 40.48], [5.46, 3.32, 38.38], [3.18, 2.42, 38.38], [1.92, 3.32, 36.29], [6.52, 2.58, 36.29], [5.45, 3.34, 34.21], [3.18, 2.45, 34.19], [1.96, 3.35, 32.05], [6.57, 2.59, 32.18], [5.38, 3.39, 30.21], [3.11, 2.52, 29.91], [3.92, 6.92, 52.57], [1.6, 6.05, 53.24], [0.73, 6.66, 51.02], [5.54, 5.77, 50.94], [4.26, 6.67, 48.83], [1.77, 5.93, 48.87], [0.73, 6.66, 46.76], [5.55, 5.76, 46.76], [4.28, 6.66, 44.67], [1.79, 5.92, 44.67], [0.73, 6.66, 42.57], [5.55, 5.76, 42.57], [4.28, 6.66, 40.48], [1.79, 5.92, 40.48], [0.73, 6.66, 38.38], [5.55, 5.76, 38.38], [4.28, 6.66, 36.29], [1.79, 5.92, 36.29], [0.71, 6.67, 34.2], [5.52, 5.78, 34.16], [4.33, 6.57, 31.92], [1.79, 5.97, 32.13], [0.61, 6.5, 30.05], [5.41, 5.78, 29.7], [6.28, 0.24, 52.57], [3.96, 9.39, 53.24], [3.1, 10.0, 51.02], [0.82, 9.11, 50.94], [6.63, 10.01, 48.83], [4.13, 9.27, 48.87], [3.09, 10.0, 46.76], [0.82, 9.1, 46.76], [6.64, 10.0, 44.67], [4.15, 9.26, 44.67], [3.09, 10.0, 42.57], [0.82, 9.1, 42.57], [6.64, 10.0, 40.48], [4.15, 9.26, 40.48], [3.09, 10.0, 38.38], [0.82, 9.1, 38.38], [6.64, 10.0, 36.29], [4.15, 9.26, 36.29], [3.09, 0.0, 34.23], [0.81, 9.12, 34.17], [6.62, 0.01, 32.05], [4.17, 9.17, 32.23], [3.18, 0.17, 30.28], [0.93, 9.06, 29.96]], "relaxed_positions_A": [[1.76, 5.02, 7.24], [5.32, 5.01, 7.25], [0.0, 7.34, 9.09], [7.09, 2.68, 9.09], [3.54, 5.01, 8.87], [3.54, 2.56, 8.95], [3.55, 7.46, 8.95], [5.23, 5.01, 10.68], [1.85, 5.01, 10.68], [5.38, 0.0, 10.73], [1.71, 10.02, 10.73], [3.54, 2.52, 12.48], [3.54, 7.5, 12.48], [0.0, 0.0, 12.49], [7.08, 7.58, 12.5], [0.0, 2.45, 12.5], [1.73, 10.02, 14.21], [5.36, 10.02, 14.21], [1.82, 5.01, 14.3], [5.27, 5.01, 14.3], [0.0, 7.52, 16.03], [0.0, 2.51, 16.03], [3.54, 5.01, 16.03], [3.54, 2.57, 16.03], [3.54, 7.45, 16.03], [5.27, 5.01, 17.76], [1.82, 5.01, 17.76], [5.36, 10.02, 17.84], [1.73, 10.02, 17.84], [3.54, 2.51, 19.57], [3.54, 7.52, 19.57], [0.0, 0.0, 19.57], [0.0, 7.58, 19.57], [0.0, 2.44, 19.57], [1.73, 0.0, 21.3], [5.36, 0.0, 21.3], [1.82, 5.01, 21.39], [5.27, 5.01, 21.39], [7.07, 7.53, 23.11], [0.03, 2.48, 23.23], [3.54, 5.02, 23.1], [3.55, 2.58, 23.17], [3.53, 7.49, 23.06], [5.32, 5.11, 24.8], [1.79, 5.07, 24.81], [5.6, 0.7, 25.73], [1.88, 0.56, 26.2], [3.66, 3.17, 26.76], [3.46, 7.56, 26.41], [7.04, 9.95, 27.63], [6.93, 7.75, 26.46], [6.62, 2.52, 28.42], [4.53, 9.33, 28.68], [1.87, 5.64, 28.42], [1.56, 3.58, 52.57], [6.33, 2.71, 53.23], [5.46, 3.33, 51.02], [3.19, 2.43, 50.93], [1.91, 3.33, 48.82], [6.5, 2.59, 48.87], [5.46, 3.32, 46.76], [3.19, 2.42, 46.76], [1.92, 3.32, 44.66], [6.52, 2.58, 44.66], [5.46, 3.32, 42.57], [3.19, 2.42, 42.57], [1.92, 3.32, 40.47], [6.52, 2.58, 40.47], [5.46, 3.32, 38.38], [3.19, 2.42, 38.38], [1.92, 3.32, 36.28], [6.52, 2.58, 36.28], [5.46, 3.34, 34.22], [3.18, 2.45, 34.18], [1.96, 3.35, 32.03], [6.57, 2.59, 32.17], [5.36, 3.38, 30.2], [3.1, 2.52, 29.87], [3.92, 6.92, 52.57], [1.6, 6.06, 53.23], [0.74, 6.67, 51.02], [5.55, 5.77, 50.93], [4.27, 6.67, 48.82], [1.77, 5.93, 48.87], [0.74, 6.66, 46.76], [5.55, 5.76, 46.76], [4.28, 6.66, 44.66], [1.8, 5.92, 44.66], [0.74, 6.66, 42.57], [5.55, 5.76, 42.57], [4.28, 6.66, 40.47], [1.8, 5.92, 40.47], [0.74, 6.66, 38.38], [5.55, 5.76, 38.38], [4.28, 6.66, 36.28], [1.8, 5.92, 36.28], [0.72, 6.66, 34.19], [5.51, 5.78, 34.14], [4.35, 6.54, 31.88], [1.8, 5.97, 32.1], [0.6, 6.46, 30.0], [5.4, 5.77, 29.61], [6.28, 0.24, 52.57], [3.97, 9.4, 53.23], [3.1, 10.01, 51.02], [0.82, 9.11, 50.93], [6.63, 10.01, 48.82], [4.14, 9.27, 48.87], [3.1, 10.01, 46.76], [0.83, 9.11, 46.76], [6.65, 10.0, 44.66], [4.16, 9.26, 44.66], [3.1, 10.01, 42.57], [0.83, 9.11, 42.57], [6.65, 10.0, 40.47], [4.16, 9.26, 40.47], [3.1, 10.01, 38.38], [0.83, 9.11, 38.38], [6.65, 10.0, 36.28], [4.16, 9.26, 36.28], [3.1, 0.0, 34.22], [0.82, 9.12, 34.16], [6.64, 0.0, 32.04], [4.19, 9.15, 32.22], [3.2, 0.18, 30.28], [0.96, 9.03, 29.95]], "largest_force_eV_per_A": 0.025}, "notes_on_the_results": {"warnings": ["Rb₂SnCl₆'s bare levels, and so the dipole, are those of its partly filled plane, and may be far from a real surface's. So may the line-up, where the crystals hardly bond.", "In r²SCAN's narrower gaps the two crystals' bands overlap, so charge that passes between them may make the offsets too small.", "The joined cell has rearranged, moving an atom of Cl in Rb₂SnCl₆ by 5.7 Å, and another search could end elsewhere.", "The crystals have begun to react or mix, and the values include that. These atoms have lost at least half of their shortest bonds to their own crystal, and are bonded to the other: 1 Cl of Rb₂SnCl₆ (from Sn to Al)."]}, "run_times": ["structure search with the learned potential PET-MAD and D3 (126 atoms): 684 s on 16 vCPUs (AMD EPYC).", "r²SCAN+rVV10 potentials and edges of a bulk crystal in our DFT code, 2 runs (4 to 9 atoms): 4 to 10 s each on 16 vCPUs (AMD EPYC).", "HSE06 band edges of a bulk crystal in our DFT code, 2 runs (4 to 9 atoms): 7 s each on 16 vCPUs (AMD EPYC).", "r²SCAN+rVV10 relaxation of a slab in our DFT code, 5 runs (54 to 126 atoms): 33 to 387 s each on 16 vCPUs (AMD EPYC, Intel Xeon).", "r²SCAN+rVV10 single point of a slab in our DFT code, 5 runs (54 to 126 atoms): 27 to 153 s each on 16 vCPUs (AMD EPYC, Intel Xeon)."]}